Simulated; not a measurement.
{"series": "Paramagnetic defects on a site of La in hexagonal La₂O₃, at the charge +3", "what_changes": "what is there (a small v is a vacancy)", "about": "These values are gathered from the members' own records, and the series may have further members that aren't given here. A pair of members is compared in the methods that have both. The methods disagree on it if two put it in opposite orders, each by more than any stated margin, and it's otherwise too close to tell if one is within that margin. Signs are counted likewise. A percentage is null where the mean size is within the margin. Agreement between methods doesn't show that they're right.", "quantities": [{"quantity": "the principal hyperfine coupling of ¹³⁹La, for the shell and along the axis where it's largest in HSE06, in MHz", "methods_and_checks": ["These are calculated by DFT in VASP, in HSE06, a dielectric-dependent PBE0, r²SCAN and PBEsol, all at HSE06's static structure, with no spin–orbit coupling. Even in the hybrids, a small isotropic part can be off by tens of per cent or more for that reason, as each record's tests on radicals show. Each cell has one k-point. For the same spin density a coupling goes as 1/S. Against measured couplings, HSE06's median error in size was 7% for nuclei other than transition-metal guests' own, which passed our check, and 39% for those, which missed it: d³ and d⁵ ions were too small, and the d⁷ and d⁸ ions of Co, Ni and Cu too large."], "members": [{"member": "C_La, S = 1", "note": "perhaps not the lowest state", "HSE06": 40.5, "DD-PBE0": 39.0, "r²SCAN": 46.7, "PBEsol": 23.8}, {"member": "Co_La, S = 5/2", "note": "perhaps not the lowest state", "HSE06": 10.6, "DD-PBE0": 10.9, "r²SCAN": 11.5, "PBEsol": 12.3}, {"member": "Fe_La, S = 2", "note": "never the lowest charge; perhaps not the lowest state", "HSE06": 18.8, "DD-PBE0": 18.1, "r²SCAN": 21.9, "PBEsol": 11.4}, {"member": "Mn_La, S = 3/2", "note": "another state is close", "HSE06": 18.8, "DD-PBE0": 17.8, "r²SCAN": 21.7, "PBEsol": 9.13}, {"member": "Ni_La, S = 3", "note": "another state is close; the PAW file's error in its metal's a is large; perhaps not the lowest state", "HSE06": 19.2, "DD-PBE0": 18.6, "r²SCAN": 19.9, "PBEsol": 10.7}, {"member": "V_La, S = 1/2", "HSE06": 66.8, "DD-PBE0": 63.9, "r²SCAN": 76.3, "PBEsol": 37.9}], "agreement": {"margin": 1.0, "all methods": {"on_each_member's_sign": {"agree": 6, "disagree": 0}, "on_each_pair's_order": {"agree": 9, "disagree": 3, "too_close_to_tell": 3}}, "DD-PBE0 against HSE06": {"on_each_member's_sign": {"agree": 6, "disagree": 0}, "on_each_pair's_order": {"agree": 12, "disagree": 0, "too_close_to_tell": 3}, "mean_difference": -1.07, "mean_absolute_difference_as_percent_of_the_mean_size": 4.0, "mean_absolute_difference_in_changes_between_members_as_percent_of_their_mean_size": 5.5}, "r²SCAN against HSE06": {"on_each_member's_sign": {"agree": 6, "disagree": 0}, "on_each_pair's_order": {"agree": 12, "disagree": 0, "too_close_to_tell": 3}, "mean_difference": 3.88, "mean_absolute_difference_as_percent_of_the_mean_size": 13.3, "mean_absolute_difference_in_changes_between_members_as_percent_of_their_mean_size": 17.3}, "PBEsol against HSE06": {"on_each_member's_sign": {"agree": 6, "disagree": 0}, "on_each_pair's_order": {"agree": 9, "disagree": 2, "too_close_to_tell": 4}, "mean_difference": -11.6, "mean_absolute_difference_as_percent_of_the_mean_size": 41.7, "mean_absolute_difference_in_changes_between_members_as_percent_of_their_mean_size": 52.5}}}, {"quantity": "the principal hyperfine coupling of ¹⁷O, for the shell and along the axis where it's largest in HSE06, in MHz", "methods_and_checks": ["These are calculated by DFT in VASP, in HSE06, a dielectric-dependent PBE0, r²SCAN and PBEsol, all at HSE06's static structure, with no spin–orbit coupling. Even in the hybrids, a small isotropic part can be off by tens of per cent or more for that reason, as each record's tests on radicals show. Each cell has one k-point. For the same spin density a coupling goes as 1/S. Against measured couplings, HSE06's median error in size was 7% for nuclei other than transition-metal guests' own, which passed our check, and 39% for those, which missed it: d³ and d⁵ ions were too small, and the d⁷ and d⁸ ions of Co, Ni and Cu too large."], "members": [{"member": "C_La, S = 1", "note": "perhaps not the lowest state", "HSE06": -149.0, "DD-PBE0": -148.0, "r²SCAN": -167.0, "PBEsol": -107.0}, {"member": "Co_La, S = 5/2", "note": "perhaps not the lowest state", "HSE06": -23.8, "DD-PBE0": -23.2, "r²SCAN": -25.1, "PBEsol": -16.8}, {"member": "Fe_La, S = 2", "note": "never the lowest charge; perhaps not the lowest state", "HSE06": -74.9, "DD-PBE0": -74.3, "r²SCAN": -83.7, "PBEsol": -48.5}, {"member": "Mn_La, S = 3/2", "note": "another state is close", "HSE06": -98.7, "DD-PBE0": -97.9, "r²SCAN": -110.0, "PBEsol": -63.0}, {"member": "Ni_La, S = 3", "note": "another state is close; the PAW file's error in its metal's a is large; perhaps not the lowest state", "HSE06": -48.6, "DD-PBE0": -47.8, "r²SCAN": -48.2, "PBEsol": -26.8}, {"member": "V_La, S = 1/2", "HSE06": -295.0, "DD-PBE0": -293.0, "r²SCAN": -329.0, "PBEsol": -188.0}], "agreement": {"margin": 1.0, "all methods": {"on_each_member's_sign": {"agree": 6, "disagree": 0}, "on_each_pair's_order": {"agree": 15, "disagree": 0}}, "DD-PBE0 against HSE06": {"on_each_member's_sign": {"agree": 6, "disagree": 0}, "on_each_pair's_order": {"agree": 15, "disagree": 0}, "mean_difference": 0.967, "mean_absolute_difference_as_percent_of_the_mean_size": 0.8, "mean_absolute_difference_in_changes_between_members_as_percent_of_their_mean_size": 0.5}, "r²SCAN against HSE06": {"on_each_member's_sign": {"agree": 6, "disagree": 0}, "on_each_pair's_order": {"agree": 15, "disagree": 0}, "mean_difference": -12.2, "mean_absolute_difference_as_percent_of_the_mean_size": 10.7, "mean_absolute_difference_in_changes_between_members_as_percent_of_their_mean_size": 13.4}, "PBEsol against HSE06": {"on_each_member's_sign": {"agree": 6, "disagree": 0}, "on_each_pair's_order": {"agree": 15, "disagree": 0}, "mean_difference": 40.0, "mean_absolute_difference_as_percent_of_the_mean_size": 34.8, "mean_absolute_difference_in_changes_between_members_as_percent_of_their_mean_size": 33.9}}}]}